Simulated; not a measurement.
{"property": "binding of a point defect to a dislocation", "host": "W", "host_structure": "bcc", "dislocation": "⟨100⟩ edge dislocation", "burgers_vector": "⟨100⟩, 3.15 Å long", "line": "⟨011⟩", "glide_plane": "{011}", "defect": "Cr in place of W", "series": ["Substitutes for W, and its vacancy, at the ⟨100⟩ edge dislocation in W, by defect", "Cr in place of W at the dislocations of W, by dislocation", "Substitutional Cr at the ⟨100⟩ edge dislocation in bcc elements, by host"], "definition": "The defect's energy in the perfect crystal less that at its best place found at the core, each over the same cell without it, so that a positive value means attraction. The defect is defined by the atoms added and removed, and may take any shape.", "cell": "A periodic cell of 588 atoms, 8.9 Å long along the line, has two straight dislocations of opposite sign. Each lies 20 Å from the nearest other, and the cell was strained to cancel its mean normal stresses across the line, which leaves shear stresses of up to 0.7 GPa. One dislocation takes the defect.", "method": "Plane-wave PAW DFT in our DFT code, at 0 K, with no vibrations or spin–orbit coupling. Every run has a cutoff of 330 eV (the middle of its fade, and below the program's default for many elements), with our DFT code's larger frozen core for W, and Gaussian smearing of 0.25 eV. PBEsol relaxed the structures, at its own lattice. The values in r²SCAN and RPBE are single points on those, scaled to each one's own volume. Each supercell's energy follows our DFT code's search for lower electronic states, magnetic ones included. The reference is a perfect supercell of 252 atoms with the same length along the line. Forces are under 0.02 eV/Å, with the atoms over 11 Å across the line from the defect held, on a 1×1×2 k-mesh that is shifted by a quarter step. Half-shifted meshes of 2×2×7 and 3×3×7 in the two cells, run from the same moments with no new search, change PBEsol's binding by -0.01 eV, which is added to each method's value. They also decide between places within 0.08 eV.", "search": "At the core the learned potential PET-OMat made 47 relaxations, from unlike sites and from random leaps. DFT relaxed 4 structures: the lowest of those and some sites picked for their strain or bonding. The perfect crystal was searched likewise, with 1 in DFT.", "known_errors": "This kind of calculation narrowly missed its check against measurements. r²SCAN gave 9 of 13 bindings within a factor of 1.5 (median error 18%), while H in Al, N in Fe, O in Ta and Ag in Al were 36 to 70% too weak. Differences between like cases had 13 of 16 signs right, but a median error of 53%, where 50% was allowed. That covers only the hosts Al, Fe, Ni, Cu, Ag, Ta and W. In a test with embedded-atom potentials, this cell bound a vacancy 3% more strongly in W and 0% more strongly in Fe than a cell over twice as wide. In 5 DFT repeats, a line at least half as long again changed the binding by 0.015 eV (3%) on average. In 11 random cases, a search twice as wide and from another seed changed none by over 0.03 eV (3%). On nine bindings in Al, Cu, Mo and W, eight of them in smaller cells, r²SCAN in VASP differed by 0.012 eV (2%) on average, and by at most 0.035 eV (9%). On 27 in Al, Nb and Ta it differed by 0.029 eV (4%) on average, and most for Fe, whose moments differed too: by 0.12 eV (14%) in Ta, and by 0.23 eV in Nb, where our DFT code found no binding. In 58 tests of r²SCAN, PBEsol and RPBE on small cells, these settings gave forces within 0.5% of those at 600 eV with the default cores.", "binding_energy_eV": {"PBEsol": 1.43, "r²SCAN": 1.4, "RPBE": 1.3}, "agreement": "All find attraction. They span 0.13 eV, or 9% of their mean size.", "by_place": {"about": "PBEsol's binding at each unlike place that it relaxed, on the relaxations' mesh, plus the finer meshes' change of the best place's binding. So the other rows can be 0.1 eV off.", "columns": ["x from the core's middle (Å)", "y", "the clean site's volume (% over the crystal's)", "nearest atoms", "binding (eV)"], "rows": [[0.8, -1.5, -5.7, "11 W at 2.46–3.03 Å", 1.43], [-0.7, -1.4, 0.9, "11 W at 2.49–3.07 Å", 1.1], [16.0, -0.6, -0.1, "14 W at 2.68–3.15 Å", 0.0, "between the dislocations"], [1.7, 1.0, 24.5, "5 W at 2.46–2.89 Å", -0.08]]}, "structures_in_PBEsol": {"about": "Of the main states. Atoms are given in Å from the guest, with z along the line, and at the core y normal to {011}. The crystal's nearest neighbours are 2.73 Å apart. A Löwdin charge depends on its basis, and suits only a comparison of the two places.", "clean_core": {"atoms_unlike_the_crystal's_by_common_neighbour_analysis_in_4.46_ang_of_line": {"other": 10}}, "at_the_core": {"ang_from_the_core's_middle": 1.7, "side": "the extra half-plane's (compressed)", "clean_site's_Voronoi_volume_percent_over_the_crystal's": -5.7, "nearest_atoms": "11 W at 2.46–3.03 Å", "ang_off_its_site": 0.12, "host_atoms_that_moved_over_0.3_bonds": 0, "Lowdin_charge_e": 0.28, "moment_added_to_the_cell_muB": 0.0, "atoms": ["Cr 0.00 0.00 0.00", "W -1.48 -1.96 0.00", "W 0.58 2.40 0.00", "W 1.51 -1.99 0.00", "W -1.34 0.32 -2.17", "W -1.34 0.32 2.17", "W 1.34 0.27 2.19", "W 1.34 0.27 -2.19", "W -2.75 0.49 0.00", "W 2.80 0.39 0.00", "W 0.01 -2.05 -2.23", "W 0.01 -2.05 2.23"]}, "in_the_perfect_crystal": {"nearest_atoms": "14 W at 2.70–3.14 Å", "ang_off_its_site": 0.0, "host_atoms_that_moved_over_0.3_bonds": 0, "Lowdin_charge_e": 0.35, "moment_added_to_the_cell_muB": 0.0, "atoms": ["Cr 0.00 0.00 0.00", "W -1.56 2.20 0.00", "W 1.56 2.21 0.00", "W 1.56 -2.21 0.00", "W -1.56 -2.21 0.00", "W 1.56 0.00 2.21", "W -1.56 0.00 2.21", "W -1.56 0.00 -2.21", "W 1.56 0.00 -2.21", "W 3.14 0.00 0.00", "W -3.14 0.00 0.00", "W 0.00 2.22 2.22", "W 0.00 2.22 -2.22", "W 0.00 -2.22 2.22", "W 0.00 -2.22 -2.22"]}}, "run_times": ["PBEsol relaxation of the host alone in the dipole's cell, with a search for lower electronic states, in our DFT code (588 atoms): 131 s on one H200.", "a search of a defect's sites and shapes, with the learned potential PET-OMat, 2 runs (252 to 588 atoms): 58 to 103 s each on 16 vCPUs (Intel Xeon).", "PBEsol relaxation of the defect in the dipole's cell, with a search for lower electronic states, in our DFT code, 4 runs (588 atoms): 115 to 140 s each on one H100.", "PBEsol single point of the host alone in the dipole's cell, on a finer mesh, in our DFT code (588 atoms): 66 s on one H200.", "PBEsol single point of the defect in the dipole's cell, on a finer mesh, in our DFT code (588 atoms): 77 s on one H100.", "r²SCAN single point of the defect in the dipole's cell, with a search for lower electronic states, in our DFT code (588 atoms): 127 s on one H100.", "r²SCAN single point of the host alone in the dipole's cell, with a search for lower electronic states, in our DFT code (588 atoms): 182 s on one H200.", "RPBE single point of the defect in the dipole's cell, with a search for lower electronic states, in our DFT code (588 atoms): 82 s on one H100.", "RPBE single point of the host alone in the dipole's cell, with a search for lower electronic states, in our DFT code (588 atoms): 100 s on one H200.", "PBEsol relaxation of the host alone in the perfect supercell, with a search for lower electronic states, in our DFT code (252 atoms): 553 s on 16 vCPUs (AMD EPYC).", "PBEsol relaxation of the defect in the perfect supercell, with a search for lower electronic states, in our DFT code (252 atoms): 25 s on one H100.", "PBEsol single point of the host alone in the perfect supercell, on a finer mesh, in our DFT code (252 atoms): 38 s on one H200.", "PBEsol single point of the defect in the perfect supercell, on a finer mesh, in our DFT code (252 atoms): 33 s on one H100.", "r²SCAN single point of the defect in the perfect supercell, with a search for lower electronic states, in our DFT code (252 atoms): 28 s on one H100.", "r²SCAN single point of the host alone in the perfect supercell, with a search for lower electronic states, in our DFT code (252 atoms): 1,137 s on 16 vCPUs (AMD EPYC).", "RPBE single point of the defect in the perfect supercell, with a search for lower electronic states, in our DFT code (252 atoms): 21 s on one H100.", "RPBE single point of the host alone in the perfect supercell, with a search for lower electronic states, in our DFT code (252 atoms): 642 s on 16 vCPUs (AMD EPYC)."]}